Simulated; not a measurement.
{"capacitor": "A film of polar (Pca2₁) Hf₀.₅Zr₀.₅O₂ (001), 8 cation planes thick, at the polar bulk's lattice, between Mo(110) electrodes, polarised upwards, with one O vacancy between cation planes 3 and 4, on a site that is threefold in the bulk", "model": "It's a periodic stack at 0 K, which starts as one domain with abrupt, coherent interfaces, though the search may move their outermost anions. One slab of the electrode joins the film's top to the next image's bottom, which shorts the capacitor. The cell's area is 79.2 Å², each plane has 6 of the film's cations, and the electrodes are strained onto it. The alloy is one ordered arrangement, with the same composition in every layer, so its gap can differ from a random alloy's. Unless a change is named, the film starts stoichiometric, with each face ending in half of a plane of O, one for each outermost cation. Polarisation is counted from the cubic fluorite's, with every O kept between its two planes of cations.", "method": "Plane-wave PAW DFT in VASP 6.6.1 at 520 eV, with 2 irreducible k-points, Gaussian smearing of 0.15 eV and no spin. For each face the learned potential PET-MAD proposed structures, from a basin-hopping search of the registry and the outermost atoms' places, at one orientation of the electrode. Where it found several low ones, they were ranked by three DFT steps each, in a film of 6 cation planes whose middle was held as in the bulk. The whole stack's atoms and its third cell vector were then relaxed in r²SCAN+rVV10, with PET-MAD proposing the steps. Every other method is a single point on that structure. In that relaxed stack PET-MAD tried 6 anions to take. After three DFT steps its best starts had 0.00 eV, 0.51 eV and 0.49 eV (from the unrelaxed site) over the one that was relaxed in r²SCAN+rVV10, as a neutral cell. The defect repeats every 79 Å² (1.3×10¹⁴ cm⁻²), with its nearest image 5.2 Å away. A defect can trade electrons with the electrodes, and a charged one is then a sheet of charge, which can cost more than a dilute one would. The O goes to O₂ at 0 K, with no zero-point energy or correction of the molecule's binding. Where atoms took each other's sites, the defect is given where it ended. The emptied site is carried with the cation planes beside it. The bands' shifts are those of the electrostatic potential at the cations. A barrier is the distance from the Fermi level to the film's band edge, extrapolated to its outermost cations along the straight line of the electrostatic potential at its middle's atoms, whose slope is the field. In a polar (001) fluorite that line is fitted with a tail from each face, which falls to 31% a plane, so its field is the one that the middle would have without the faces' distortions. r²SCAN+rVV10's edges are those of a crystal that repeats the film's middle, on a Γ-centred mesh and without spin–orbit coupling. A layer's offset is null where it lacks a fifth or more of the bulk's anions.", "known_errors": "These energies have no measured values to be checked against. Faces of nearly the same energy can have very different barriers, and the search can miss a lower one. Between HfO₂, Hf₀.₅Zr₀.₅O₂ and ZrO₂ on one electrode, beyond the usual shift between those films, 30% of the barriers differed by over 0.25 eV (14% of their mean), and the worst by 2.5 eV, which can reverse the change on switching. So such a difference may come from the face that was found, and not from the film or electrode.", "numerical_checks": "The relaxation took 13 DFT points, and left a largest force of 0.018 eV/Å. A single point with spin ended with no moment over 0.05 µB.", "doubts": ["Some of these results are doubtful; see the notes after them."], "the_film's_bulk": {"lattice": "stress-free", "atoms_in_its_cell": 12, "that_cell's_r²SCAN+rVV10_edges_A": [5.245, 5.035, 5.057], "angles_deg": [90.0, 90.0, 90.0], "gaps_eV": {"r²SCAN+rVV10": 4.59, "PBEsol": 4.03, "LDA": 3.97, "RPBE": 4.14, "TASK": 5.33, "HSE06": 5.75}, "the_polar_phase's_r²SCAN+rVV10_polarisation_across_the_film_uC_per_cm2": 54.7, "its_PBEsol_optical_permittivity": 5.22}, "the_electrodes": {"crystal": "bcc Mo", "face": "Mo(110)", "r²SCAN+rVV10_bulk_a_b_c_A": [3.14, 3.14, 3.14], "principal_strains_to_fit_the_film_percent": [2.6, 0.7], "atomic_planes": 5, "atoms_in_its_first_plane": {"Mo": 11}}, "energy_to_make_it_eV": {"r²SCAN+rVV10": 6.28, "PBEsol": 5.79, "LDA": 6.32, "RPBE": 5.15, "the_methods_agree_in_sign": "yes", "PBEsol_on_a_finer_k-mesh": 5.75}, "without_the_defect": {"outcome": "It stays polar, with 98% of the bulk's polarisation across its middle.", "r²SCAN+rVV10_barriers_at_the_bottom_and_top_eV": {"for_electrons": [1.57, 1.49], "for_holes": [3.03, 3.11]}, "r²SCAN+rVV10_upward_field_MV_per_cm": -0.4}, "r²SCAN+rVV10_surroundings": {"the_emptied_site": {"height_above_the_bottom_cation_plane_A": 5.8, "its_nearest_atoms_before_A": "Hf 2.04; Hf 2.13; Zr 2.15; O 2.53; O 2.70; O 2.73; O 2.78; O 2.79", "and_after_A": "O 1.52; Hf 2.27; O 2.29; Zr 2.30; Hf 2.34; O 2.44; O 2.63; O 2.69"}, "electrons_that_the_electrode's_own_atoms_gain_at_the_bottom_and_top_by_Bader": [0.37, 0.17], "cation_planes_from_the_bottom": {"height_A": [0.0, 2.47, 5.05, 7.66, 10.18, 12.71, 15.22, 17.72], "cations'_offset_above_their_layer's_anions_A": [null, 0.12, 0.18, 0.31, 0.32, 0.33, 0.33, null], "that_offset_in_the_bulk_A": [0.29, 0.29, 0.29, 0.29, 0.29, 0.29, 0.29, 0.29], "states_at_the_Fermi_level_per_eV_and_cation": [0.13, 0.0095, 0.00067, 5.6e-05, 5.9e-05, 0.00078, 0.0097, 0.17], "cations'_mean_Bader_charge_e": [2.39, 2.66, 2.66, 2.66, 2.67, 2.67, 2.66, 2.24], "that_offset_without_the_defect_A": [null, 0.27, 0.28, 0.28, 0.29, 0.29, 0.28, null], "the_defect's_shift_of_the_bands_against_the_Fermi_level_eV": [-0.23, -0.49, -0.53, -0.47, -0.31, -0.15, -0.03, 0.02]}}, "r²SCAN+rVV10_structure": {"formula": "O95Hf24Zr24Mo55", "cell_A": [[5.245, 0.0, 0.0], [0.005, 15.105, 0.0], [1.421, 2.878, 31.637]], "only_these_atoms_are_printed": "those within 4.5 Å of the defect", "the_emptied_site_x_y_z_A": [0.66, 6.74, 5.8], "atoms_x_y_z_A": "O 1.02 6.33 1.44; Zr 2.58 4.95 2.34; Hf 0.09 7.71 2.67; O 3.88 6.30 3.32; O 0.89 3.92 3.48; O 1.23 9.05 3.78; O 3.50 3.84 3.83; O 3.81 8.80 3.84; O 1.03 6.53 4.34; Hf 4.92 4.94 4.83; Zr 2.60 7.71 5.04; Zr 2.36 2.64 5.05; Hf 5.11 10.08 5.08; O 3.54 6.14 5.91; O 1.30 4.21 6.19; O 3.94 3.64 6.30; O 1.41 8.83 6.34; O 4.12 8.72 6.37; Hf 0.11 2.74 7.60; Zr 2.78 5.04 7.60; Zr 2.75 10.11 7.61; Hf 0.08 7.82 7.79; O 1.85 6.77 8.21; O 4.50 6.08 8.36; O 1.18 4.11 8.83; O 1.16 9.16 8.91; O 3.79 8.74 8.91"}, "notes_on_the_results": {"doubts": ["Atoms near the defect ended up to 1.3 Å from their sites, so the energy includes their moving, and it may be spread over several sites.", "Atoms of the film over 6 Å from the defect moved by up to 0.6 Å, so the energy includes a change in the film itself."]}, "run_times": ["r²SCAN+rVV10 relaxation of the film's bulk crystal in VASP (12 atoms): 974 s on 32 vCPUs (AMD EPYC).", "r²SCAN+rVV10, PBEsol, LDA, RPBE, TASK band edges of the film's bulk crystal in VASP (12 atoms): 110 s on 32 vCPUs (AMD EPYC).", "HSE06 band edges of the film's bulk crystal in VASP (12 atoms): 2,856 s on 32 vCPUs (AMD EPYC).", "r²SCAN+rVV10 Berry phases and PBEsol optical permittivity of the film's bulk crystal in VASP (12 atoms): 1,084 s on 32 vCPUs (AMD EPYC).", "r²SCAN+rVV10 relaxation of an electrode's bulk crystal in VASP (2 atoms): 164 s on 16 vCPUs (AMD EPYC).", "r²SCAN+rVV10 relaxation and single points of a molecule in VASP (2 atoms): 313 s on 16 vCPUs (AMD EPYC).", "search for an interface's structure with the learned potential PET-MAD, 2 runs (127 atoms): 973 to 1,125 s each on 32 vCPUs (AMD EPYC).", "first relaxation of a capacitor with the learned potential PET-MAD, 8 runs (163 to 199 atoms): 22 to 30 s each on 8 vCPUs (AMD EPYC).", "r²SCAN+rVV10 relaxation of a capacitor in VASP, with steps from PET-MAD, 12 runs (163 to 199 atoms): 1,521 to 7,964 s each on 32 vCPUs (AMD EPYC, Intel Xeon).", "search for a defect's site with the learned potential PET-MAD (199 atoms): 133 s on 32 vCPUs (AMD EPYC).", "r²SCAN+rVV10 single point of a capacitor in VASP, with Bader charges by critic2, 2 runs (198 to 199 atoms): 1,287 to 2,092 s each on 32 vCPUs (AMD EPYC, Intel Xeon).", "PBEsol, LDA, RPBE single points of a capacitor in VASP, 2 runs (198 to 199 atoms): 2,089 to 2,124 s each on 32 vCPUs (AMD EPYC).", "PBEsol single point of a capacitor in VASP, 2 runs (198 to 199 atoms): 1,332 to 2,369 s each on 32 vCPUs (AMD EPYC).", "r²SCAN+rVV10 single point of a capacitor with spin in VASP, 2 runs (198 to 199 atoms): 3,790 to 4,545 s each on 32 vCPUs (AMD EPYC).", "TASK single point of a capacitor in VASP (199 atoms): 3,344 s on 32 vCPUs (AMD EPYC).", "r²SCAN+rVV10 band edges and Berry phase of a crystal that repeats the film's middle in VASP (12 atoms): 83 s on 32 vCPUs (AMD EPYC)."]}